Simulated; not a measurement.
{"series": "Thermal ALD on Ni₂Al₃(10-11) with Al(CH3)3", "what_changes": "the metal's precursor", "about": "These values are gathered from the members' own records, and the series may have further members that aren't given here. A pair of members is compared in the methods that have both. The methods disagree on it if two put it in opposite orders, each by more than any stated margin, and it's otherwise too close to tell if one is within that margin. Signs are counted likewise. A percentage is null where the mean size is within the margin. Agreement between methods doesn't show that they're right.", "quantities": [{"quantity": "the lowest temperature at which the precursor by itself goes on depositing its metal, or a carbide, nitride, oxide or phosphide of it, in K", "methods_and_checks": ["Our own mean-field simulations of thermal ALD on one face of the film, every 25 °C from 50 to 650 °C, with rate constants from plane-wave DFT: rev-vdW-DF2's structures and vibrations, and each functional's single points. Doses are 10 Pa of the precursor for 2 s and 100 Pa of each co-reactant for 10 s. optB88-vdW is close kin to rev-vdW-DF2, and RPBE has no dispersion, which can give a molecule a false barrier to landing. The model has only the film's own surface and buries free carbon only where a quantity says so, so it can miss the decomposition that ends a real window. It assumes that by-products never return, so that an uphill cycle can run, that a dose of Si or B limits itself, and that just one layer of a compound film can react in a cycle, and mixes freely. It also assumes that H and a co-reactant's own species don't crowd the precursor's, though in DFT's layers they do. Many windows rest on that, so a note gives rev-vdW-DF2's value with shared crowding where it differs. Each cycle has its own list of steps, whose choice can change a carbon-bearing precursor's growth hundreds of times, and decide whether there is any. A full layer can jam, since a step's products need their whole size in it, which can give a false lack of growth. Growth can be very sensitive to those sizes: making one residue 7% smaller cut one cycle's a hundredfold, and giving fragments that differ only in H their own sizes, in place of one, moved some onsets by over 200 K, in several functionals alike. Growth counts as the film's where it's near its composition, the precursor doesn't go on depositing with its residues, and no one foreign solid stays favoured, with over one atom a nm² of its foreign elements on the face, through all the doses (in unlimited growth, the precursor's) of the last cycle, or of most of the last ones where they swing. One usually is after some dose, so a real film may be impure. Growth doesn't count as self-limited where a longer dose of the precursor, or of a co-reactant with Al or Zn, was found to raise the deposit steeply, to several layers. All four functionals put every checked deposition from a halide, a carbonyl or RuO4 too far uphill, by about half of its enthalpy's mean size, so a lack of growth, or etching, may be false even where they agree. This model missed our pass mark against published processes (70% of each outcome right, and temperatures within 50 K, better than guessing their median and 75% in order). So did an earlier version, whose cases guided its changes. It ran at its own doses, on flat faces, and is fitted to no case, but wasn't built blind to any. Growth counted, self-limited or not, at any temperature that the paper tried, unless one foreign solid stayed favoured. The figures are rev-vdW-DF2's. Its new cases are too few for a pass. Of 6 processes that grew the metal, it grew it in 3, but all of those are just old cases with one more dose. In 6 that grew an oxide or a nitride, it grew no metal, but nothing else either. For 7 precursors, its temperatures of decomposition were a mean 219 K from the published ones (42% of the absolute temperature; +162 K with its sign), or 120 K (23%; +40 K) if their carbon can become graphite, against 85 K for guessing their median. Many of the published ones are only upper bounds, and one is disputed. On the old cases, which are no test of the changes, it grew the metal in 19 of the 24 that did (RPBE in 4, and rev-vdW-DF2 in 2 if every adsorbate crowds every other), and wrongly in 3 of the 11 that didn't. It was off by 78 K (16%; +58 K) in 18 lowest reported temperatures of growth, against 47 K for guessing, and by 267 K (50%; +255 K) in 8 of decomposition, or 126 K (24%; +37 K) with graphite, against 86 K. Temperatures outside 50 to 650 °C count as those ends, and without graphite 9 of the 15 precursors didn't decompose below 650 °C. Most of the processes that grew the metal burn the ligands of Ru, Rh or Ir, and none confirms the model's growth from a chloride, or of a silicide or an aluminide. The model also missed our pass mark on published processes for Co, Cu, Ni, Pt, W and four nitrides, with no silicide or aluminide among them. They were listed beforehand, but the model was then changed after runs on closely related cycles, and a few weren't calculated. In rev-vdW-DF2 it grew the metal in 13 of 15 that did (7 if every adsorbate crowds every other, and 4 in RPBE), though two of those were only a Cu precursor's own decomposition. The count stayed at 13 until more of nitrogen's steps were added, which made it 14, but that came after these results had been seen, so the gain is no test. It grew the metal in just 2 of 12 more that had been set aside as poorer tests. It grew a conducting nitride in 2 of 10 that did, and only from 450 °C. Of 28 that gave an oxide, another nitride or nothing, it wrongly grew the conductor in 11 (4 with that crowding), and nothing in 14. With O₂ or O₃ as the only co-reactant, all 12 processes of Co, Cu, Ni and W really gave oxides, but it gave the metal in 7. It was off by a mean 122 K (23% of the absolute temperature; +89 K with its sign) in 11 lowest reported temperatures of growth, most of all on the nitrides, against 79 K for guessing their median. In 11 temperatures of decomposition, many only bounds and none on Cu or Ni, it was off by 264 K (51%; +264 K), or 135 K (26%; +84 K) with graphite, against 66 K. Those figures count as 650 °C the 2 that didn't grow below that, and the 7 that didn't decompose (1 with graphite)."], "members": [{"member": "Ni(CH2CHCH2)2", "note": "With shared crowding, 648 K. Any metal from the precursor by itself grows at this compound face's rates, though it would soon cover the face, so such growth may be false. As the precursor lands, a ligand already lets go of much of its hold on the metal, so its binding includes that, and its first barriers aren't those of the whole molecule. Whether a search finds such a form is partly chance, and can make similar precursors' binding differ by over 2 eV. The precursor's carbon has no sink in the model's main runs, so any that stays shuts the face, and limits the growth by assumption. A lack of deposition by the precursor alone, or a window's upper end, is therefore no sign that it's stable. In the other limit, if its carbon can also become graphite with no barrier, which may be too easy, the precursor alone first goes on depositing at 375 °C in rev-vdW-DF2. Only bare C atoms and chains become graphite, so any other fragments can jam the face, and delay that by over 100 K. Near or below the simulated amounts of C*, DFT's layers rebuild the face or react, so their saturation is unsure, and a real face may go on reacting.", "rev-vdW-DF2": 773.0, "optB88-vdW": 798.0}, {"member": "Ni(CH2CHCH2)Cp", "note": "No temperature can be given in RPBE. Any metal from the precursor by itself grows at this compound face's rates, though it would soon cover the face, so such growth may be false. The precursor's carbon has no sink in the model's main runs, so any that stays shuts the face, and limits the growth by assumption. A lack of deposition by the precursor alone, or a window's upper end, is therefore no sign that it's stable. Only bare C atoms and chains become graphite, so any other fragments can jam the face, and delay that by over 100 K."}, {"member": "Ni(CO)4", "note": "No temperature can be given in RPBE. Perhaps lower in optB88-vdW. With shared crowding, 373 K. Any metal from the precursor by itself grows at this compound face's rates, though it would soon cover the face, so such growth may be false. The precursor's carbon has no sink in the model's main runs, so any that stays shuts the face, and limits the growth by assumption. A lack of deposition by the precursor alone, or a window's upper end, is therefore no sign that it's stable. In the other limit, if its carbon can also become graphite with no barrier, which may be too easy, the precursor alone first goes on depositing at 75 °C in rev-vdW-DF2. Only bare C atoms and chains become graphite, so any other fragments can jam the face, and delay that by over 100 K. Near or below the simulated amounts of C*, DFT's layers rebuild the face or react, so their saturation is unsure, and a real face may go on reacting.", "rev-vdW-DF2": 348.0, "r²SCAN+rVV10": 398.0}, {"member": "Ni(EtCp)2", "note": "No temperature can be given in rev-vdW-DF2, r²SCAN+rVV10, optB88-vdW and RPBE. With shared crowding, 873 K. The precursor's carbon has no sink in the model's main runs, so any that stays shuts the face, and limits the growth by assumption. A lack of deposition by the precursor alone, or a window's upper end, is therefore no sign that it's stable. In the other limit, if its carbon can also become graphite with no barrier, which may be too easy, the precursor alone first goes on depositing at 400 °C in rev-vdW-DF2. Only bare C atoms and chains become graphite, so any other fragments can jam the face, and delay that by over 100 K. Near or below the simulated amounts of C*, DFT's layers rebuild the face or react, so their saturation is unsure, and a real face may go on reacting."}, {"member": "Ni(Me-amd)2", "note": "No temperature can be given in r²SCAN+rVV10 and optB88-vdW. With shared crowding, none. Any metal from the precursor by itself grows at this compound face's rates, though it would soon cover the face, so such growth may be false. As the precursor lands, a ligand already lets go of much of its hold on the metal, so its binding includes that, and its first barriers aren't those of the whole molecule. Whether a search finds such a form is partly chance, and can make similar precursors' binding differ by over 2 eV. The precursor's carbon has no sink in the model's main runs, so any that stays shuts the face, and limits the growth by assumption. A lack of deposition by the precursor alone, or a window's upper end, is therefore no sign that it's stable. In the other limit, if its carbon can also become graphite with no barrier, which may be too easy, the precursor alone first goes on depositing at 100 °C in rev-vdW-DF2. Only bare C atoms and chains become graphite, so any other fragments can jam the face, and delay that by over 100 K. Near or below the simulated amounts of C*, DFT's layers rebuild the face or react, so their saturation is unsure, and a real face may go on reacting.", "rev-vdW-DF2": 373.0, "RPBE": 373.0}, {"member": "Ni(PF3)4", "note": "None up to 923 K in rev-vdW-DF2, r²SCAN+rVV10, optB88-vdW and RPBE. In r²SCAN+rVV10 it may lie at a temperature above 673 K whose equations couldn't be integrated."}, {"member": "Ni(acac)2", "note": "No temperature can be given in rev-vdW-DF2, r²SCAN+rVV10, optB88-vdW and RPBE. As the precursor lands, a ligand already lets go of much of its hold on the metal, so its binding includes that, and its first barriers aren't those of the whole molecule. Whether a search finds such a form is partly chance, and can make similar precursors' binding differ by over 2 eV. The precursor's carbon has no sink in the model's main runs, so any that stays shuts the face, and limits the growth by assumption. A lack of deposition by the precursor alone, or a window's upper end, is therefore no sign that it's stable. In the other limit, if its carbon can also become graphite with no barrier, which may be too easy, the precursor alone still stops up to 650 °C in rev-vdW-DF2. Other residues, or fragments that don't reach bare C, can still shut the face, so that is no sign of stability either."}, {"member": "Ni(dmap)2", "note": "Any metal from the precursor by itself grows at this compound face's rates, though it would soon cover the face, so such growth may be false. As the precursor lands, a ligand already lets go of much of its hold on the metal, so its binding includes that, and its first barriers aren't those of the whole molecule. Whether a search finds such a form is partly chance, and can make similar precursors' binding differ by over 2 eV. The precursor's carbon has no sink in the model's main runs, so any that stays shuts the face, and limits the growth by assumption. A lack of deposition by the precursor alone, or a window's upper end, is therefore no sign that it's stable. In the other limit, if its carbon can also become graphite with no barrier, which may be too easy, the precursor alone first goes on depositing at 225 °C in rev-vdW-DF2. Only bare C atoms and chains become graphite, so any other fragments can jam the face, and delay that by over 100 K. Near or below the simulated amounts of C* and O*, DFT's layers rebuild the face or react, so their saturation is unsure, and a real face may go on reacting.", "rev-vdW-DF2": 523.0, "r²SCAN+rVV10": 798.0, "optB88-vdW": 673.0, "RPBE": 473.0}, {"member": "Ni(iPr-amd)2", "note": "No temperature can be given in rev-vdW-DF2, r²SCAN+rVV10, optB88-vdW and RPBE. As the precursor lands, a ligand already lets go of much of its hold on the metal, so its binding includes that, and its first barriers aren't those of the whole molecule. Whether a search finds such a form is partly chance, and can make similar precursors' binding differ by over 2 eV. The precursor's carbon has no sink in the model's main runs, so any that stays shuts the face, and limits the growth by assumption. A lack of deposition by the precursor alone, or a window's upper end, is therefore no sign that it's stable. In the other limit, if its carbon can also become graphite with no barrier, which may be too easy, the precursor alone still stops up to 650 °C in rev-vdW-DF2. Other residues, or fragments that don't reach bare C, can still shut the face, so that is no sign of stability either. Near or below the simulated amounts of C*, DFT's layers rebuild the face or react, so their saturation is unsure, and a real face may go on reacting."}, {"member": "Ni(iPr-dad)2", "note": "No temperature can be given in rev-vdW-DF2, r²SCAN+rVV10, optB88-vdW and RPBE. As the precursor lands, a ligand already lets go of much of its hold on the metal, so its binding includes that, and its first barriers aren't those of the whole molecule. Whether a search finds such a form is partly chance, and can make similar precursors' binding differ by over 2 eV. The precursor's carbon has no sink in the model's main runs, so any that stays shuts the face, and limits the growth by assumption. A lack of deposition by the precursor alone, or a window's upper end, is therefore no sign that it's stable. In the other limit, if its carbon can also become graphite with no barrier, which may be too easy, the precursor alone still stops up to 650 °C in rev-vdW-DF2. Other residues, or fragments that don't reach bare C, can still shut the face, so that is no sign of stability either. Near or below the simulated amounts of C*, DFT's layers rebuild the face or react, so their saturation is unsure, and a real face may go on reacting."}, {"member": "Ni(tmeda)Cl2", "note": "No temperature can be given in rev-vdW-DF2, r²SCAN+rVV10, optB88-vdW and RPBE. As the precursor lands, a ligand already lets go of much of its hold on the metal, so its binding includes that, and its first barriers aren't those of the whole molecule. Whether a search finds such a form is partly chance, and can make similar precursors' binding differ by over 2 eV. The precursor's carbon has no sink in the model's main runs, so any that stays shuts the face, and limits the growth by assumption. A lack of deposition by the precursor alone, or a window's upper end, is therefore no sign that it's stable. In the other limit, if its carbon can also become graphite with no barrier, which may be too easy, the precursor alone still stops up to 650 °C in rev-vdW-DF2. Other residues, or fragments that don't reach bare C, can still shut the face, so that is no sign of stability either. Each functional takes free Ni(tmeda)Cl2 at its own lowest spin, with 0 unpaired electrons in rev-vdW-DF2, but 2 in r²SCAN+rVV10 and 2 in RPBE. On the face they all began from rev-vdW-DF2's spin, so one that favours another may bind it too weakly, by up to several tenths of an eV. Near or below the simulated amounts of C*, DFT's layers rebuild the face or react, so their saturation is unsure, and a real face may go on reacting."}, {"member": "NiCl2", "note": "For this halide the functionals may err downhill. rev-vdW-DF2's enthalpy of NiCl2(g) → Ni(s) + Cl2(g) at 25 °C is 0.29 eV, 63% under CCSD(T)'s 0.78 (which uses the metal's measured sublimation), and optB88-vdW's is near it. So their growth, above all by the precursor alone, may be false or begin too cold. Any metal from the precursor by itself grows at this compound face's rates, though it would soon cover the face, so such growth may be false. In rev-vdW-DF2 NiCl2's dose is over 10,000 times its vapour pressure at 50 to 275 °C, so it would probably just condense there. The model doesn't let it, so any growth there may be false.", "rev-vdW-DF2": 473.0, "r²SCAN+rVV10": 923.0, "optB88-vdW": 573.0, "RPBE": 898.0}, {"member": "NiCp(NO)", "note": "No temperature can be given in rev-vdW-DF2, r²SCAN+rVV10 and optB88-vdW. Any metal from the precursor by itself grows at this compound face's rates, though it would soon cover the face, so such growth may be false. The precursor's carbon has no sink in the model's main runs, so any that stays shuts the face, and limits the growth by assumption. A lack of deposition by the precursor alone, or a window's upper end, is therefore no sign that it's stable. In the other limit, if its carbon can also become graphite with no barrier, which may be too easy, the precursor alone still stops up to 650 °C in rev-vdW-DF2. Other residues, or fragments that don't reach bare C, can still shut the face, so that is no sign of stability either.", "RPBE": 923.0}, {"member": "NiCp2", "note": "No temperature can be given in rev-vdW-DF2, r²SCAN+rVV10, optB88-vdW and RPBE. The precursor's carbon has no sink in the model's main runs, so any that stays shuts the face, and limits the growth by assumption. A lack of deposition by the precursor alone, or a window's upper end, is therefore no sign that it's stable. In the other limit, if its carbon can also become graphite with no barrier, which may be too easy, the precursor alone first goes on depositing at 450 °C in rev-vdW-DF2. Only bare C atoms and chains become graphite, so any other fragments can jam the face, and delay that by over 100 K."}]}, {"quantity": "the lowest temperature at which one dose of the precursor by itself leaves a C atom a nm² in broken ligands, in K", "methods_and_checks": ["Our own mean-field simulations of thermal ALD on one face of the film, every 25 °C from 50 to 650 °C, with rate constants from plane-wave DFT: rev-vdW-DF2's structures and vibrations, and each functional's single points. Doses are 10 Pa of the precursor for 2 s and 100 Pa of each co-reactant for 10 s. optB88-vdW is close kin to rev-vdW-DF2, and RPBE has no dispersion, which can give a molecule a false barrier to landing. The model has only the film's own surface and buries free carbon only where a quantity says so, so it can miss the decomposition that ends a real window. It assumes that by-products never return, so that an uphill cycle can run, that a dose of Si or B limits itself, and that just one layer of a compound film can react in a cycle, and mixes freely. It also assumes that H and a co-reactant's own species don't crowd the precursor's, though in DFT's layers they do. Many windows rest on that, so a note gives rev-vdW-DF2's value with shared crowding where it differs. Each cycle has its own list of steps, whose choice can change a carbon-bearing precursor's growth hundreds of times, and decide whether there is any. A full layer can jam, since a step's products need their whole size in it, which can give a false lack of growth. Growth can be very sensitive to those sizes: making one residue 7% smaller cut one cycle's a hundredfold, and giving fragments that differ only in H their own sizes, in place of one, moved some onsets by over 200 K, in several functionals alike. Growth counts as the film's where it's near its composition, the precursor doesn't go on depositing with its residues, and no one foreign solid stays favoured, with over one atom a nm² of its foreign elements on the face, through all the doses (in unlimited growth, the precursor's) of the last cycle, or of most of the last ones where they swing. One usually is after some dose, so a real film may be impure. Growth doesn't count as self-limited where a longer dose of the precursor, or of a co-reactant with Al or Zn, was found to raise the deposit steeply, to several layers. All four functionals put every checked deposition from a halide, a carbonyl or RuO4 too far uphill, by about half of its enthalpy's mean size, so a lack of growth, or etching, may be false even where they agree. This model missed our pass mark against published processes (70% of each outcome right, and temperatures within 50 K, better than guessing their median and 75% in order). So did an earlier version, whose cases guided its changes. It ran at its own doses, on flat faces, and is fitted to no case, but wasn't built blind to any. Growth counted, self-limited or not, at any temperature that the paper tried, unless one foreign solid stayed favoured. The figures are rev-vdW-DF2's. Its new cases are too few for a pass. Of 6 processes that grew the metal, it grew it in 3, but all of those are just old cases with one more dose. In 6 that grew an oxide or a nitride, it grew no metal, but nothing else either. For 7 precursors, its temperatures of decomposition were a mean 219 K from the published ones (42% of the absolute temperature; +162 K with its sign), or 120 K (23%; +40 K) if their carbon can become graphite, against 85 K for guessing their median. Many of the published ones are only upper bounds, and one is disputed. On the old cases, which are no test of the changes, it grew the metal in 19 of the 24 that did (RPBE in 4, and rev-vdW-DF2 in 2 if every adsorbate crowds every other), and wrongly in 3 of the 11 that didn't. It was off by 78 K (16%; +58 K) in 18 lowest reported temperatures of growth, against 47 K for guessing, and by 267 K (50%; +255 K) in 8 of decomposition, or 126 K (24%; +37 K) with graphite, against 86 K. Temperatures outside 50 to 650 °C count as those ends, and without graphite 9 of the 15 precursors didn't decompose below 650 °C. Most of the processes that grew the metal burn the ligands of Ru, Rh or Ir, and none confirms the model's growth from a chloride, or of a silicide or an aluminide. The model also missed our pass mark on published processes for Co, Cu, Ni, Pt, W and four nitrides, with no silicide or aluminide among them. They were listed beforehand, but the model was then changed after runs on closely related cycles, and a few weren't calculated. In rev-vdW-DF2 it grew the metal in 13 of 15 that did (7 if every adsorbate crowds every other, and 4 in RPBE), though two of those were only a Cu precursor's own decomposition. The count stayed at 13 until more of nitrogen's steps were added, which made it 14, but that came after these results had been seen, so the gain is no test. It grew the metal in just 2 of 12 more that had been set aside as poorer tests. It grew a conducting nitride in 2 of 10 that did, and only from 450 °C. Of 28 that gave an oxide, another nitride or nothing, it wrongly grew the conductor in 11 (4 with that crowding), and nothing in 14. With O₂ or O₃ as the only co-reactant, all 12 processes of Co, Cu, Ni and W really gave oxides, but it gave the metal in 7. It was off by a mean 122 K (23% of the absolute temperature; +89 K with its sign) in 11 lowest reported temperatures of growth, most of all on the nitrides, against 79 K for guessing their median. In 11 temperatures of decomposition, many only bounds and none on Cu or Ni, it was off by 264 K (51%; +264 K), or 135 K (26%; +84 K) with graphite, against 66 K. Those figures count as 650 °C the 2 that didn't grow below that, and the 7 that didn't decompose (1 with graphite)."], "members": [{"member": "Ni(CH2CHCH2)2", "note": "Perhaps lower in rev-vdW-DF2, r²SCAN+rVV10 and optB88-vdW. Any metal from the precursor by itself grows at this compound face's rates, though it would soon cover the face, so such growth may be false. As the precursor lands, a ligand already lets go of much of its hold on the metal, so its binding includes that, and its first barriers aren't those of the whole molecule. Whether a search finds such a form is partly chance, and can make similar precursors' binding differ by over 2 eV. The precursor's carbon has no sink in the model's main runs, so any that stays shuts the face, and limits the growth by assumption. A lack of deposition by the precursor alone, or a window's upper end, is therefore no sign that it's stable. In the other limit, if its carbon can also become graphite with no barrier, which may be too easy, the precursor alone first goes on depositing at 375 °C in rev-vdW-DF2. Only bare C atoms and chains become graphite, so any other fragments can jam the face, and delay that by over 100 K. Near or below the simulated amounts of C*, DFT's layers rebuild the face or react, so their saturation is unsure, and a real face may go on reacting.", "RPBE": 373.0}, {"member": "Ni(CH2CHCH2)Cp", "note": "Perhaps lower in rev-vdW-DF2, r²SCAN+rVV10, optB88-vdW and RPBE. Any metal from the precursor by itself grows at this compound face's rates, though it would soon cover the face, so such growth may be false. The precursor's carbon has no sink in the model's main runs, so any that stays shuts the face, and limits the growth by assumption. A lack of deposition by the precursor alone, or a window's upper end, is therefore no sign that it's stable. Only bare C atoms and chains become graphite, so any other fragments can jam the face, and delay that by over 100 K."}, {"member": "Ni(CO)4", "note": "None up to 923 K in RPBE. Any metal from the precursor by itself grows at this compound face's rates, though it would soon cover the face, so such growth may be false. The precursor's carbon has no sink in the model's main runs, so any that stays shuts the face, and limits the growth by assumption. A lack of deposition by the precursor alone, or a window's upper end, is therefore no sign that it's stable. In the other limit, if its carbon can also become graphite with no barrier, which may be too easy, the precursor alone first goes on depositing at 75 °C in rev-vdW-DF2. Only bare C atoms and chains become graphite, so any other fragments can jam the face, and delay that by over 100 K. Near or below the simulated amounts of C*, DFT's layers rebuild the face or react, so their saturation is unsure, and a real face may go on reacting.", "rev-vdW-DF2": 398.0, "r²SCAN+rVV10": 473.0, "optB88-vdW": 348.0}, {"member": "Ni(EtCp)2", "note": "None up to 923 K in RPBE. Perhaps lower in rev-vdW-DF2 and optB88-vdW. The precursor's carbon has no sink in the model's main runs, so any that stays shuts the face, and limits the growth by assumption. A lack of deposition by the precursor alone, or a window's upper end, is therefore no sign that it's stable. In the other limit, if its carbon can also become graphite with no barrier, which may be too easy, the precursor alone first goes on depositing at 400 °C in rev-vdW-DF2. Only bare C atoms and chains become graphite, so any other fragments can jam the face, and delay that by over 100 K. Near or below the simulated amounts of C*, DFT's layers rebuild the face or react, so their saturation is unsure, and a real face may go on reacting.", "r²SCAN+rVV10": 348.0}, {"member": "Ni(Me-amd)2", "note": "Perhaps lower in rev-vdW-DF2, r²SCAN+rVV10, optB88-vdW and RPBE. Any metal from the precursor by itself grows at this compound face's rates, though it would soon cover the face, so such growth may be false. As the precursor lands, a ligand already lets go of much of its hold on the metal, so its binding includes that, and its first barriers aren't those of the whole molecule. Whether a search finds such a form is partly chance, and can make similar precursors' binding differ by over 2 eV. The precursor's carbon has no sink in the model's main runs, so any that stays shuts the face, and limits the growth by assumption. A lack of deposition by the precursor alone, or a window's upper end, is therefore no sign that it's stable. In the other limit, if its carbon can also become graphite with no barrier, which may be too easy, the precursor alone first goes on depositing at 100 °C in rev-vdW-DF2. Only bare C atoms and chains become graphite, so any other fragments can jam the face, and delay that by over 100 K. Near or below the simulated amounts of C*, DFT's layers rebuild the face or react, so their saturation is unsure, and a real face may go on reacting."}, {"member": "Ni(acac)2", "note": "Perhaps lower in rev-vdW-DF2, r²SCAN+rVV10, optB88-vdW and RPBE. As the precursor lands, a ligand already lets go of much of its hold on the metal, so its binding includes that, and its first barriers aren't those of the whole molecule. Whether a search finds such a form is partly chance, and can make similar precursors' binding differ by over 2 eV. The precursor's carbon has no sink in the model's main runs, so any that stays shuts the face, and limits the growth by assumption. A lack of deposition by the precursor alone, or a window's upper end, is therefore no sign that it's stable. In the other limit, if its carbon can also become graphite with no barrier, which may be too easy, the precursor alone still stops up to 650 °C in rev-vdW-DF2. Other residues, or fragments that don't reach bare C, can still shut the face, so that is no sign of stability either."}, {"member": "Ni(dmap)2", "note": "None up to 923 K in RPBE. Any metal from the precursor by itself grows at this compound face's rates, though it would soon cover the face, so such growth may be false. As the precursor lands, a ligand already lets go of much of its hold on the metal, so its binding includes that, and its first barriers aren't those of the whole molecule. Whether a search finds such a form is partly chance, and can make similar precursors' binding differ by over 2 eV. The precursor's carbon has no sink in the model's main runs, so any that stays shuts the face, and limits the growth by assumption. A lack of deposition by the precursor alone, or a window's upper end, is therefore no sign that it's stable. In the other limit, if its carbon can also become graphite with no barrier, which may be too easy, the precursor alone first goes on depositing at 225 °C in rev-vdW-DF2. Only bare C atoms and chains become graphite, so any other fragments can jam the face, and delay that by over 100 K. Near or below the simulated amounts of C* and O*, DFT's layers rebuild the face or react, so their saturation is unsure, and a real face may go on reacting.", "rev-vdW-DF2": 473.0, "r²SCAN+rVV10": 473.0, "optB88-vdW": 473.0}, {"member": "Ni(iPr-amd)2", "note": "Perhaps lower in optB88-vdW and RPBE. As the precursor lands, a ligand already lets go of much of its hold on the metal, so its binding includes that, and its first barriers aren't those of the whole molecule. Whether a search finds such a form is partly chance, and can make similar precursors' binding differ by over 2 eV. The precursor's carbon has no sink in the model's main runs, so any that stays shuts the face, and limits the growth by assumption. A lack of deposition by the precursor alone, or a window's upper end, is therefore no sign that it's stable. In the other limit, if its carbon can also become graphite with no barrier, which may be too easy, the precursor alone still stops up to 650 °C in rev-vdW-DF2. Other residues, or fragments that don't reach bare C, can still shut the face, so that is no sign of stability either. Near or below the simulated amounts of C*, DFT's layers rebuild the face or react, so their saturation is unsure, and a real face may go on reacting.", "rev-vdW-DF2": 348.0, "r²SCAN+rVV10": 398.0}, {"member": "Ni(iPr-dad)2", "note": "None up to 923 K in RPBE. Perhaps lower in optB88-vdW. As the precursor lands, a ligand already lets go of much of its hold on the metal, so its binding includes that, and its first barriers aren't those of the whole molecule. Whether a search finds such a form is partly chance, and can make similar precursors' binding differ by over 2 eV. The precursor's carbon has no sink in the model's main runs, so any that stays shuts the face, and limits the growth by assumption. A lack of deposition by the precursor alone, or a window's upper end, is therefore no sign that it's stable. In the other limit, if its carbon can also become graphite with no barrier, which may be too easy, the precursor alone still stops up to 650 °C in rev-vdW-DF2. Other residues, or fragments that don't reach bare C, can still shut the face, so that is no sign of stability either. Near or below the simulated amounts of C*, DFT's layers rebuild the face or react, so their saturation is unsure, and a real face may go on reacting.", "rev-vdW-DF2": 348.0, "r²SCAN+rVV10": 348.0}, {"member": "Ni(tmeda)Cl2", "note": "None up to 923 K in rev-vdW-DF2, r²SCAN+rVV10, optB88-vdW and RPBE. As the precursor lands, a ligand already lets go of much of its hold on the metal, so its binding includes that, and its first barriers aren't those of the whole molecule. Whether a search finds such a form is partly chance, and can make similar precursors' binding differ by over 2 eV. The precursor's carbon has no sink in the model's main runs, so any that stays shuts the face, and limits the growth by assumption. A lack of deposition by the precursor alone, or a window's upper end, is therefore no sign that it's stable. In the other limit, if its carbon can also become graphite with no barrier, which may be too easy, the precursor alone still stops up to 650 °C in rev-vdW-DF2. Other residues, or fragments that don't reach bare C, can still shut the face, so that is no sign of stability either. Each functional takes free Ni(tmeda)Cl2 at its own lowest spin, with 0 unpaired electrons in rev-vdW-DF2, but 2 in r²SCAN+rVV10 and 2 in RPBE. On the face they all began from rev-vdW-DF2's spin, so one that favours another may bind it too weakly, by up to several tenths of an eV. Near or below the simulated amounts of C*, DFT's layers rebuild the face or react, so their saturation is unsure, and a real face may go on reacting."}, {"member": "NiCp(NO)", "note": "Any metal from the precursor by itself grows at this compound face's rates, though it would soon cover the face, so such growth may be false. The precursor's carbon has no sink in the model's main runs, so any that stays shuts the face, and limits the growth by assumption. A lack of deposition by the precursor alone, or a window's upper end, is therefore no sign that it's stable. In the other limit, if its carbon can also become graphite with no barrier, which may be too easy, the precursor alone still stops up to 650 °C in rev-vdW-DF2. Other residues, or fragments that don't reach bare C, can still shut the face, so that is no sign of stability either.", "r²SCAN+rVV10": 548.0, "optB88-vdW": 523.0, "RPBE": 548.0}, {"member": "NiCp2", "note": "None up to 923 K in RPBE. The precursor's carbon has no sink in the model's main runs, so any that stays shuts the face, and limits the growth by assumption. A lack of deposition by the precursor alone, or a window's upper end, is therefore no sign that it's stable. In the other limit, if its carbon can also become graphite with no barrier, which may be too easy, the precursor alone first goes on depositing at 450 °C in rev-vdW-DF2. Only bare C atoms and chains become graphite, so any other fragments can jam the face, and delay that by over 100 K."}]}, {"quantity": "the lowest temperature at which the precursor by itself goes on depositing if its carbon can also become graphite with no barrier, in K", "methods_and_checks": ["Our own mean-field simulations of thermal ALD on one face of the film, every 25 °C from 50 to 650 °C, with rate constants from plane-wave DFT: rev-vdW-DF2's structures and vibrations, and each functional's single points. Doses are 10 Pa of the precursor for 2 s and 100 Pa of each co-reactant for 10 s. optB88-vdW is close kin to rev-vdW-DF2, and RPBE has no dispersion, which can give a molecule a false barrier to landing. The model has only the film's own surface and buries free carbon only where a quantity says so, so it can miss the decomposition that ends a real window. It assumes that by-products never return, so that an uphill cycle can run, that a dose of Si or B limits itself, and that just one layer of a compound film can react in a cycle, and mixes freely. It also assumes that H and a co-reactant's own species don't crowd the precursor's, though in DFT's layers they do. Many windows rest on that, so a note gives rev-vdW-DF2's value with shared crowding where it differs. Each cycle has its own list of steps, whose choice can change a carbon-bearing precursor's growth hundreds of times, and decide whether there is any. A full layer can jam, since a step's products need their whole size in it, which can give a false lack of growth. Growth can be very sensitive to those sizes: making one residue 7% smaller cut one cycle's a hundredfold, and giving fragments that differ only in H their own sizes, in place of one, moved some onsets by over 200 K, in several functionals alike. Growth counts as the film's where it's near its composition, the precursor doesn't go on depositing with its residues, and no one foreign solid stays favoured, with over one atom a nm² of its foreign elements on the face, through all the doses (in unlimited growth, the precursor's) of the last cycle, or of most of the last ones where they swing. One usually is after some dose, so a real film may be impure. Growth doesn't count as self-limited where a longer dose of the precursor, or of a co-reactant with Al or Zn, was found to raise the deposit steeply, to several layers. All four functionals put every checked deposition from a halide, a carbonyl or RuO4 too far uphill, by about half of its enthalpy's mean size, so a lack of growth, or etching, may be false even where they agree. This model missed our pass mark against published processes (70% of each outcome right, and temperatures within 50 K, better than guessing their median and 75% in order). So did an earlier version, whose cases guided its changes. It ran at its own doses, on flat faces, and is fitted to no case, but wasn't built blind to any. Growth counted, self-limited or not, at any temperature that the paper tried, unless one foreign solid stayed favoured. The figures are rev-vdW-DF2's. Its new cases are too few for a pass. Of 6 processes that grew the metal, it grew it in 3, but all of those are just old cases with one more dose. In 6 that grew an oxide or a nitride, it grew no metal, but nothing else either. For 7 precursors, its temperatures of decomposition were a mean 219 K from the published ones (42% of the absolute temperature; +162 K with its sign), or 120 K (23%; +40 K) if their carbon can become graphite, against 85 K for guessing their median. Many of the published ones are only upper bounds, and one is disputed. On the old cases, which are no test of the changes, it grew the metal in 19 of the 24 that did (RPBE in 4, and rev-vdW-DF2 in 2 if every adsorbate crowds every other), and wrongly in 3 of the 11 that didn't. It was off by 78 K (16%; +58 K) in 18 lowest reported temperatures of growth, against 47 K for guessing, and by 267 K (50%; +255 K) in 8 of decomposition, or 126 K (24%; +37 K) with graphite, against 86 K. Temperatures outside 50 to 650 °C count as those ends, and without graphite 9 of the 15 precursors didn't decompose below 650 °C. Most of the processes that grew the metal burn the ligands of Ru, Rh or Ir, and none confirms the model's growth from a chloride, or of a silicide or an aluminide. The model also missed our pass mark on published processes for Co, Cu, Ni, Pt, W and four nitrides, with no silicide or aluminide among them. They were listed beforehand, but the model was then changed after runs on closely related cycles, and a few weren't calculated. In rev-vdW-DF2 it grew the metal in 13 of 15 that did (7 if every adsorbate crowds every other, and 4 in RPBE), though two of those were only a Cu precursor's own decomposition. The count stayed at 13 until more of nitrogen's steps were added, which made it 14, but that came after these results had been seen, so the gain is no test. It grew the metal in just 2 of 12 more that had been set aside as poorer tests. It grew a conducting nitride in 2 of 10 that did, and only from 450 °C. Of 28 that gave an oxide, another nitride or nothing, it wrongly grew the conductor in 11 (4 with that crowding), and nothing in 14. With O₂ or O₃ as the only co-reactant, all 12 processes of Co, Cu, Ni and W really gave oxides, but it gave the metal in 7. It was off by a mean 122 K (23% of the absolute temperature; +89 K with its sign) in 11 lowest reported temperatures of growth, most of all on the nitrides, against 79 K for guessing their median. In 11 temperatures of decomposition, many only bounds and none on Cu or Ni, it was off by 264 K (51%; +264 K), or 135 K (26%; +84 K) with graphite, against 66 K. Those figures count as 650 °C the 2 that didn't grow below that, and the 7 that didn't decompose (1 with graphite)."], "members": [{"member": "Ni(CH2CHCH2)2", "note": "Any metal from the precursor by itself grows at this compound face's rates, though it would soon cover the face, so such growth may be false. As the precursor lands, a ligand already lets go of much of its hold on the metal, so its binding includes that, and its first barriers aren't those of the whole molecule. Whether a search finds such a form is partly chance, and can make similar precursors' binding differ by over 2 eV. The precursor's carbon has no sink in the model's main runs, so any that stays shuts the face, and limits the growth by assumption. A lack of deposition by the precursor alone, or a window's upper end, is therefore no sign that it's stable. In the other limit, if its carbon can also become graphite with no barrier, which may be too easy, the precursor alone first goes on depositing at 375 °C in rev-vdW-DF2. Only bare C atoms and chains become graphite, so any other fragments can jam the face, and delay that by over 100 K. Near or below the simulated amounts of C*, DFT's layers rebuild the face or react, so their saturation is unsure, and a real face may go on reacting.", "rev-vdW-DF2": 648.0, "r²SCAN+rVV10": 698.0, "optB88-vdW": 673.0, "RPBE": 673.0}, {"member": "Ni(CH2CHCH2)Cp", "note": "With shared crowding, 798 K. Any metal from the precursor by itself grows at this compound face's rates, though it would soon cover the face, so such growth may be false. The precursor's carbon has no sink in the model's main runs, so any that stays shuts the face, and limits the growth by assumption. A lack of deposition by the precursor alone, or a window's upper end, is therefore no sign that it's stable. Only bare C atoms and chains become graphite, so any other fragments can jam the face, and delay that by over 100 K."}, {"member": "Ni(CO)4", "note": "No temperature can be given in RPBE. Perhaps lower in optB88-vdW. With shared crowding, 373 K. Any metal from the precursor by itself grows at this compound face's rates, though it would soon cover the face, so such growth may be false. The precursor's carbon has no sink in the model's main runs, so any that stays shuts the face, and limits the growth by assumption. A lack of deposition by the precursor alone, or a window's upper end, is therefore no sign that it's stable. In the other limit, if its carbon can also become graphite with no barrier, which may be too easy, the precursor alone first goes on depositing at 75 °C in rev-vdW-DF2. Only bare C atoms and chains become graphite, so any other fragments can jam the face, and delay that by over 100 K. Near or below the simulated amounts of C*, DFT's layers rebuild the face or react, so their saturation is unsure, and a real face may go on reacting.", "rev-vdW-DF2": 348.0, "r²SCAN+rVV10": 423.0}, {"member": "Ni(EtCp)2", "note": "No temperature can be given in RPBE. With shared crowding, none. The precursor's carbon has no sink in the model's main runs, so any that stays shuts the face, and limits the growth by assumption. A lack of deposition by the precursor alone, or a window's upper end, is therefore no sign that it's stable. In the other limit, if its carbon can also become graphite with no barrier, which may be too easy, the precursor alone first goes on depositing at 400 °C in rev-vdW-DF2. Only bare C atoms and chains become graphite, so any other fragments can jam the face, and delay that by over 100 K. Near or below the simulated amounts of C*, DFT's layers rebuild the face or react, so their saturation is unsure, and a real face may go on reacting.", "rev-vdW-DF2": 673.0, "r²SCAN+rVV10": 723.0, "optB88-vdW": 673.0}, {"member": "Ni(Me-amd)2", "note": "No temperature can be given in r²SCAN+rVV10 and optB88-vdW. With shared crowding, none. Any metal from the precursor by itself grows at this compound face's rates, though it would soon cover the face, so such growth may be false. As the precursor lands, a ligand already lets go of much of its hold on the metal, so its binding includes that, and its first barriers aren't those of the whole molecule. Whether a search finds such a form is partly chance, and can make similar precursors' binding differ by over 2 eV. The precursor's carbon has no sink in the model's main runs, so any that stays shuts the face, and limits the growth by assumption. A lack of deposition by the precursor alone, or a window's upper end, is therefore no sign that it's stable. In the other limit, if its carbon can also become graphite with no barrier, which may be too easy, the precursor alone first goes on depositing at 100 °C in rev-vdW-DF2. Only bare C atoms and chains become graphite, so any other fragments can jam the face, and delay that by over 100 K. Near or below the simulated amounts of C*, DFT's layers rebuild the face or react, so their saturation is unsure, and a real face may go on reacting.", "rev-vdW-DF2": 373.0, "RPBE": 373.0}, {"member": "Ni(acac)2", "note": "No temperature can be given in rev-vdW-DF2, r²SCAN+rVV10, optB88-vdW and RPBE. As the precursor lands, a ligand already lets go of much of its hold on the metal, so its binding includes that, and its first barriers aren't those of the whole molecule. Whether a search finds such a form is partly chance, and can make similar precursors' binding differ by over 2 eV. The precursor's carbon has no sink in the model's main runs, so any that stays shuts the face, and limits the growth by assumption. A lack of deposition by the precursor alone, or a window's upper end, is therefore no sign that it's stable. In the other limit, if its carbon can also become graphite with no barrier, which may be too easy, the precursor alone still stops up to 650 °C in rev-vdW-DF2. Other residues, or fragments that don't reach bare C, can still shut the face, so that is no sign of stability either."}, {"member": "Ni(dmap)2", "note": "With shared crowding, 523 K. Any metal from the precursor by itself grows at this compound face's rates, though it would soon cover the face, so such growth may be false. As the precursor lands, a ligand already lets go of much of its hold on the metal, so its binding includes that, and its first barriers aren't those of the whole molecule. Whether a search finds such a form is partly chance, and can make similar precursors' binding differ by over 2 eV. The precursor's carbon has no sink in the model's main runs, so any that stays shuts the face, and limits the growth by assumption. A lack of deposition by the precursor alone, or a window's upper end, is therefore no sign that it's stable. In the other limit, if its carbon can also become graphite with no barrier, which may be too easy, the precursor alone first goes on depositing at 225 °C in rev-vdW-DF2. Only bare C atoms and chains become graphite, so any other fragments can jam the face, and delay that by over 100 K. Near or below the simulated amounts of C* and O*, DFT's layers rebuild the face or react, so their saturation is unsure, and a real face may go on reacting.", "r²SCAN+rVV10": 523.0, "RPBE": 473.0}, {"member": "Ni(iPr-amd)2", "note": "No temperature can be given in rev-vdW-DF2, r²SCAN+rVV10, optB88-vdW and RPBE. As the precursor lands, a ligand already lets go of much of its hold on the metal, so its binding includes that, and its first barriers aren't those of the whole molecule. Whether a search finds such a form is partly chance, and can make similar precursors' binding differ by over 2 eV. The precursor's carbon has no sink in the model's main runs, so any that stays shuts the face, and limits the growth by assumption. A lack of deposition by the precursor alone, or a window's upper end, is therefore no sign that it's stable. In the other limit, if its carbon can also become graphite with no barrier, which may be too easy, the precursor alone still stops up to 650 °C in rev-vdW-DF2. Other residues, or fragments that don't reach bare C, can still shut the face, so that is no sign of stability either. Near or below the simulated amounts of C*, DFT's layers rebuild the face or react, so their saturation is unsure, and a real face may go on reacting."}, {"member": "Ni(iPr-dad)2", "note": "No temperature can be given in rev-vdW-DF2, r²SCAN+rVV10, optB88-vdW and RPBE. As the precursor lands, a ligand already lets go of much of its hold on the metal, so its binding includes that, and its first barriers aren't those of the whole molecule. Whether a search finds such a form is partly chance, and can make similar precursors' binding differ by over 2 eV. The precursor's carbon has no sink in the model's main runs, so any that stays shuts the face, and limits the growth by assumption. A lack of deposition by the precursor alone, or a window's upper end, is therefore no sign that it's stable. In the other limit, if its carbon can also become graphite with no barrier, which may be too easy, the precursor alone still stops up to 650 °C in rev-vdW-DF2. Other residues, or fragments that don't reach bare C, can still shut the face, so that is no sign of stability either. Near or below the simulated amounts of C*, DFT's layers rebuild the face or react, so their saturation is unsure, and a real face may go on reacting."}, {"member": "Ni(tmeda)Cl2", "note": "No temperature can be given in rev-vdW-DF2, r²SCAN+rVV10, optB88-vdW and RPBE. As the precursor lands, a ligand already lets go of much of its hold on the metal, so its binding includes that, and its first barriers aren't those of the whole molecule. Whether a search finds such a form is partly chance, and can make similar precursors' binding differ by over 2 eV. The precursor's carbon has no sink in the model's main runs, so any that stays shuts the face, and limits the growth by assumption. A lack of deposition by the precursor alone, or a window's upper end, is therefore no sign that it's stable. In the other limit, if its carbon can also become graphite with no barrier, which may be too easy, the precursor alone still stops up to 650 °C in rev-vdW-DF2. Other residues, or fragments that don't reach bare C, can still shut the face, so that is no sign of stability either. Each functional takes free Ni(tmeda)Cl2 at its own lowest spin, with 0 unpaired electrons in rev-vdW-DF2, but 2 in r²SCAN+rVV10 and 2 in RPBE. On the face they all began from rev-vdW-DF2's spin, so one that favours another may bind it too weakly, by up to several tenths of an eV. Near or below the simulated amounts of C*, DFT's layers rebuild the face or react, so their saturation is unsure, and a real face may go on reacting."}, {"member": "NiCp(NO)", "note": "No temperature can be given in rev-vdW-DF2, r²SCAN+rVV10, optB88-vdW and RPBE. Any metal from the precursor by itself grows at this compound face's rates, though it would soon cover the face, so such growth may be false. The precursor's carbon has no sink in the model's main runs, so any that stays shuts the face, and limits the growth by assumption. A lack of deposition by the precursor alone, or a window's upper end, is therefore no sign that it's stable. In the other limit, if its carbon can also become graphite with no barrier, which may be too easy, the precursor alone still stops up to 650 °C in rev-vdW-DF2. Other residues, or fragments that don't reach bare C, can still shut the face, so that is no sign of stability either."}, {"member": "NiCp2", "note": "No temperature can be given in RPBE. With shared crowding, 773 K. The precursor's carbon has no sink in the model's main runs, so any that stays shuts the face, and limits the growth by assumption. A lack of deposition by the precursor alone, or a window's upper end, is therefore no sign that it's stable. In the other limit, if its carbon can also become graphite with no barrier, which may be too easy, the precursor alone first goes on depositing at 450 °C in rev-vdW-DF2. Only bare C atoms and chains become graphite, so any other fragments can jam the face, and delay that by over 100 K.", "rev-vdW-DF2": 723.0, "optB88-vdW": 698.0}]}, {"quantity": "the width of the film's window of self-limited growth up to 400 °C, in K (25 for each temperature in it)", "methods_and_checks": ["Our own mean-field simulations of thermal ALD on one face of the film, every 25 °C from 50 to 650 °C, with rate constants from plane-wave DFT: rev-vdW-DF2's structures and vibrations, and each functional's single points. Doses are 10 Pa of the precursor for 2 s and 100 Pa of each co-reactant for 10 s. optB88-vdW is close kin to rev-vdW-DF2, and RPBE has no dispersion, which can give a molecule a false barrier to landing. The model has only the film's own surface and buries free carbon only where a quantity says so, so it can miss the decomposition that ends a real window. It assumes that by-products never return, so that an uphill cycle can run, that a dose of Si or B limits itself, and that just one layer of a compound film can react in a cycle, and mixes freely. It also assumes that H and a co-reactant's own species don't crowd the precursor's, though in DFT's layers they do. Many windows rest on that, so a note gives rev-vdW-DF2's value with shared crowding where it differs. Each cycle has its own list of steps, whose choice can change a carbon-bearing precursor's growth hundreds of times, and decide whether there is any. A full layer can jam, since a step's products need their whole size in it, which can give a false lack of growth. Growth can be very sensitive to those sizes: making one residue 7% smaller cut one cycle's a hundredfold, and giving fragments that differ only in H their own sizes, in place of one, moved some onsets by over 200 K, in several functionals alike. Growth counts as the film's where it's near its composition, the precursor doesn't go on depositing with its residues, and no one foreign solid stays favoured, with over one atom a nm² of its foreign elements on the face, through all the doses (in unlimited growth, the precursor's) of the last cycle, or of most of the last ones where they swing. One usually is after some dose, so a real film may be impure. Growth doesn't count as self-limited where a longer dose of the precursor, or of a co-reactant with Al or Zn, was found to raise the deposit steeply, to several layers. All four functionals put every checked deposition from a halide, a carbonyl or RuO4 too far uphill, by about half of its enthalpy's mean size, so a lack of growth, or etching, may be false even where they agree. This model missed our pass mark against published processes (70% of each outcome right, and temperatures within 50 K, better than guessing their median and 75% in order). So did an earlier version, whose cases guided its changes. It ran at its own doses, on flat faces, and is fitted to no case, but wasn't built blind to any. Growth counted, self-limited or not, at any temperature that the paper tried, unless one foreign solid stayed favoured. The figures are rev-vdW-DF2's. Its new cases are too few for a pass. Of 6 processes that grew the metal, it grew it in 3, but all of those are just old cases with one more dose. In 6 that grew an oxide or a nitride, it grew no metal, but nothing else either. For 7 precursors, its temperatures of decomposition were a mean 219 K from the published ones (42% of the absolute temperature; +162 K with its sign), or 120 K (23%; +40 K) if their carbon can become graphite, against 85 K for guessing their median. Many of the published ones are only upper bounds, and one is disputed. On the old cases, which are no test of the changes, it grew the metal in 19 of the 24 that did (RPBE in 4, and rev-vdW-DF2 in 2 if every adsorbate crowds every other), and wrongly in 3 of the 11 that didn't. It was off by 78 K (16%; +58 K) in 18 lowest reported temperatures of growth, against 47 K for guessing, and by 267 K (50%; +255 K) in 8 of decomposition, or 126 K (24%; +37 K) with graphite, against 86 K. Temperatures outside 50 to 650 °C count as those ends, and without graphite 9 of the 15 precursors didn't decompose below 650 °C. Most of the processes that grew the metal burn the ligands of Ru, Rh or Ir, and none confirms the model's growth from a chloride, or of a silicide or an aluminide. The model also missed our pass mark on published processes for Co, Cu, Ni, Pt, W and four nitrides, with no silicide or aluminide among them. They were listed beforehand, but the model was then changed after runs on closely related cycles, and a few weren't calculated. In rev-vdW-DF2 it grew the metal in 13 of 15 that did (7 if every adsorbate crowds every other, and 4 in RPBE), though two of those were only a Cu precursor's own decomposition. The count stayed at 13 until more of nitrogen's steps were added, which made it 14, but that came after these results had been seen, so the gain is no test. It grew the metal in just 2 of 12 more that had been set aside as poorer tests. It grew a conducting nitride in 2 of 10 that did, and only from 450 °C. Of 28 that gave an oxide, another nitride or nothing, it wrongly grew the conductor in 11 (4 with that crowding), and nothing in 14. With O₂ or O₃ as the only co-reactant, all 12 processes of Co, Cu, Ni and W really gave oxides, but it gave the metal in 7. It was off by a mean 122 K (23% of the absolute temperature; +89 K with its sign) in 11 lowest reported temperatures of growth, most of all on the nitrides, against 79 K for guessing their median. In 11 temperatures of decomposition, many only bounds and none on Cu or Ni, it was off by 264 K (51%; +264 K), or 135 K (26%; +84 K) with graphite, against 66 K. Those figures count as 650 °C the 2 that didn't grow below that, and the 7 that didn't decompose (1 with graphite)."], "members": [{"member": "Ni(CH2CHCH2)2", "note": "Any metal from the precursor by itself grows at this compound face's rates, though it would soon cover the face, so such growth may be false. As the precursor lands, a ligand already lets go of much of its hold on the metal, so its binding includes that, and its first barriers aren't those of the whole molecule. Whether a search finds such a form is partly chance, and can make similar precursors' binding differ by over 2 eV. The precursor's carbon has no sink in the model's main runs, so any that stays shuts the face, and limits the growth by assumption. A lack of deposition by the precursor alone, or a window's upper end, is therefore no sign that it's stable. In the other limit, if its carbon can also become graphite with no barrier, which may be too easy, the precursor alone first goes on depositing at 375 °C in rev-vdW-DF2. Only bare C atoms and chains become graphite, so any other fragments can jam the face, and delay that by over 100 K. Near or below the simulated amounts of C*, DFT's layers rebuild the face or react, so their saturation is unsure, and a real face may go on reacting.", "rev-vdW-DF2": 0.0, "r²SCAN+rVV10": 0.0, "optB88-vdW": 0.0, "RPBE": 0.0}, {"member": "Ni(CH2CHCH2)Cp", "note": "Any metal from the precursor by itself grows at this compound face's rates, though it would soon cover the face, so such growth may be false. The precursor's carbon has no sink in the model's main runs, so any that stays shuts the face, and limits the growth by assumption. A lack of deposition by the precursor alone, or a window's upper end, is therefore no sign that it's stable. Only bare C atoms and chains become graphite, so any other fragments can jam the face, and delay that by over 100 K.", "rev-vdW-DF2": 0.0, "r²SCAN+rVV10": 0.0, "optB88-vdW": 0.0, "RPBE": 0.0}, {"member": "Ni(CO)4", "note": "Any metal from the precursor by itself grows at this compound face's rates, though it would soon cover the face, so such growth may be false. The precursor's carbon has no sink in the model's main runs, so any that stays shuts the face, and limits the growth by assumption. A lack of deposition by the precursor alone, or a window's upper end, is therefore no sign that it's stable. In the other limit, if its carbon can also become graphite with no barrier, which may be too easy, the precursor alone first goes on depositing at 75 °C in rev-vdW-DF2. Only bare C atoms and chains become graphite, so any other fragments can jam the face, and delay that by over 100 K. Near or below the simulated amounts of C*, DFT's layers rebuild the face or react, so their saturation is unsure, and a real face may go on reacting.", "rev-vdW-DF2": 0.0, "r²SCAN+rVV10": 0.0, "optB88-vdW": 0.0, "RPBE": 0.0}, {"member": "Ni(EtCp)2", "note": "The precursor's carbon has no sink in the model's main runs, so any that stays shuts the face, and limits the growth by assumption. A lack of deposition by the precursor alone, or a window's upper end, is therefore no sign that it's stable. In the other limit, if its carbon can also become graphite with no barrier, which may be too easy, the precursor alone first goes on depositing at 400 °C in rev-vdW-DF2. Only bare C atoms and chains become graphite, so any other fragments can jam the face, and delay that by over 100 K. Near or below the simulated amounts of C*, DFT's layers rebuild the face or react, so their saturation is unsure, and a real face may go on reacting.", "rev-vdW-DF2": 0.0, "r²SCAN+rVV10": 0.0, "optB88-vdW": 0.0, "RPBE": 0.0}, {"member": "Ni(Me-amd)2", "note": "Any metal from the precursor by itself grows at this compound face's rates, though it would soon cover the face, so such growth may be false. As the precursor lands, a ligand already lets go of much of its hold on the metal, so its binding includes that, and its first barriers aren't those of the whole molecule. Whether a search finds such a form is partly chance, and can make similar precursors' binding differ by over 2 eV. The precursor's carbon has no sink in the model's main runs, so any that stays shuts the face, and limits the growth by assumption. A lack of deposition by the precursor alone, or a window's upper end, is therefore no sign that it's stable. In the other limit, if its carbon can also become graphite with no barrier, which may be too easy, the precursor alone first goes on depositing at 100 °C in rev-vdW-DF2. Only bare C atoms and chains become graphite, so any other fragments can jam the face, and delay that by over 100 K. Growth counts as self-limited at 275 °C in rev-vdW-DF2, though it's unlimited at a lower temperature. Only thresholds tell the two apart, so it may still rise in step with the dose. At 100 °C in RPBE, where no growth is given, Ni starts to deposit within 200 more cycles, though perhaps not as the pure film. A functional was run so long at one temperature at most, so growth may start late at others too. At 250 to 275 °C in rev-vdW-DF2; 325 to 400 °C in r²SCAN+rVV10 the cycles don't settle, but swing, and their mean is given. Such swings need the model's uniform layer, and may not be real. Near or below the simulated amounts of C*, DFT's layers rebuild the face or react, so their saturation is unsure, and a real face may go on reacting.", "rev-vdW-DF2": 0.0, "r²SCAN+rVV10": 0.0, "optB88-vdW": 0.0, "RPBE": 0.0}, {"member": "Ni(PF3)4", "note": "Near or below the simulated amounts of C*, DFT's layers rebuild the face or react, so their saturation is unsure, and a real face may go on reacting.", "rev-vdW-DF2": 0.0, "r²SCAN+rVV10": 0.0, "optB88-vdW": 0.0, "RPBE": 0.0}, {"member": "Ni(acac)2", "note": "As the precursor lands, a ligand already lets go of much of its hold on the metal, so its binding includes that, and its first barriers aren't those of the whole molecule. Whether a search finds such a form is partly chance, and can make similar precursors' binding differ by over 2 eV. The precursor's carbon has no sink in the model's main runs, so any that stays shuts the face, and limits the growth by assumption. A lack of deposition by the precursor alone, or a window's upper end, is therefore no sign that it's stable. In the other limit, if its carbon can also become graphite with no barrier, which may be too easy, the precursor alone still stops up to 650 °C in rev-vdW-DF2. Other residues, or fragments that don't reach bare C, can still shut the face, so that is no sign of stability either.", "rev-vdW-DF2": 0.0, "r²SCAN+rVV10": 0.0, "optB88-vdW": 0.0, "RPBE": 0.0}, {"member": "Ni(dmap)2", "note": "Any metal from the precursor by itself grows at this compound face's rates, though it would soon cover the face, so such growth may be false. As the precursor lands, a ligand already lets go of much of its hold on the metal, so its binding includes that, and its first barriers aren't those of the whole molecule. Whether a search finds such a form is partly chance, and can make similar precursors' binding differ by over 2 eV. The precursor's carbon has no sink in the model's main runs, so any that stays shuts the face, and limits the growth by assumption. A lack of deposition by the precursor alone, or a window's upper end, is therefore no sign that it's stable. In the other limit, if its carbon can also become graphite with no barrier, which may be too easy, the precursor alone first goes on depositing at 225 °C in rev-vdW-DF2. Only bare C atoms and chains become graphite, so any other fragments can jam the face, and delay that by over 100 K. At 100 °C in RPBE, where no growth is given, Ni starts to deposit within 200 more cycles, though perhaps not as the pure film. A functional was run so long at one temperature at most, so growth may start late at others too. At 225 °C in rev-vdW-DF2 the cycles don't settle, but swing, and their mean is given. Such swings need the model's uniform layer, and may not be real. Near or below the simulated amounts of C* and O*, DFT's layers rebuild the face or react, so their saturation is unsure, and a real face may go on reacting.", "rev-vdW-DF2": 0.0, "r²SCAN+rVV10": 0.0, "optB88-vdW": 0.0, "RPBE": 0.0}, {"member": "Ni(iPr-amd)2", "note": "As the precursor lands, a ligand already lets go of much of its hold on the metal, so its binding includes that, and its first barriers aren't those of the whole molecule. Whether a search finds such a form is partly chance, and can make similar precursors' binding differ by over 2 eV. The precursor's carbon has no sink in the model's main runs, so any that stays shuts the face, and limits the growth by assumption. A lack of deposition by the precursor alone, or a window's upper end, is therefore no sign that it's stable. In the other limit, if its carbon can also become graphite with no barrier, which may be too easy, the precursor alone still stops up to 650 °C in rev-vdW-DF2. Other residues, or fragments that don't reach bare C, can still shut the face, so that is no sign of stability either. Near or below the simulated amounts of C*, DFT's layers rebuild the face or react, so their saturation is unsure, and a real face may go on reacting.", "rev-vdW-DF2": 0.0, "r²SCAN+rVV10": 0.0, "optB88-vdW": 0.0, "RPBE": 0.0}, {"member": "Ni(iPr-dad)2", "note": "As the precursor lands, a ligand already lets go of much of its hold on the metal, so its binding includes that, and its first barriers aren't those of the whole molecule. Whether a search finds such a form is partly chance, and can make similar precursors' binding differ by over 2 eV. The precursor's carbon has no sink in the model's main runs, so any that stays shuts the face, and limits the growth by assumption. A lack of deposition by the precursor alone, or a window's upper end, is therefore no sign that it's stable. In the other limit, if its carbon can also become graphite with no barrier, which may be too easy, the precursor alone still stops up to 650 °C in rev-vdW-DF2. Other residues, or fragments that don't reach bare C, can still shut the face, so that is no sign of stability either. In rev-vdW-DF2 at 100 to 200 °C a dose converts or removes nearly all of the main solid in the one layer within reach, so with a deeper reach it might go on. Near or below the simulated amounts of C*, DFT's layers rebuild the face or react, so their saturation is unsure, and a real face may go on reacting.", "rev-vdW-DF2": 0.0, "r²SCAN+rVV10": 0.0, "optB88-vdW": 0.0, "RPBE": 0.0}, {"member": "Ni(tmeda)Cl2", "note": "As the precursor lands, a ligand already lets go of much of its hold on the metal, so its binding includes that, and its first barriers aren't those of the whole molecule. Whether a search finds such a form is partly chance, and can make similar precursors' binding differ by over 2 eV. The precursor's carbon has no sink in the model's main runs, so any that stays shuts the face, and limits the growth by assumption. A lack of deposition by the precursor alone, or a window's upper end, is therefore no sign that it's stable. In the other limit, if its carbon can also become graphite with no barrier, which may be too easy, the precursor alone still stops up to 650 °C in rev-vdW-DF2. Other residues, or fragments that don't reach bare C, can still shut the face, so that is no sign of stability either. Each functional takes free Ni(tmeda)Cl2 at its own lowest spin, with 0 unpaired electrons in rev-vdW-DF2, but 2 in r²SCAN+rVV10 and 2 in RPBE. On the face they all began from rev-vdW-DF2's spin, so one that favours another may bind it too weakly, by up to several tenths of an eV. In rev-vdW-DF2 at 250 °C a dose converts or removes nearly all of the main solid in the one layer within reach, so with a deeper reach it might go on. Near or below the simulated amounts of C*, DFT's layers rebuild the face or react, so their saturation is unsure, and a real face may go on reacting.", "rev-vdW-DF2": 0.0, "r²SCAN+rVV10": 0.0, "optB88-vdW": 0.0, "RPBE": 0.0}, {"member": "NiCl2", "note": "For this halide the functionals may err downhill. rev-vdW-DF2's enthalpy of NiCl2(g) → Ni(s) + Cl2(g) at 25 °C is 0.29 eV, 63% under CCSD(T)'s 0.78 (which uses the metal's measured sublimation), and optB88-vdW's is near it. So their growth, above all by the precursor alone, may be false or begin too cold. Any metal from the precursor by itself grows at this compound face's rates, though it would soon cover the face, so such growth may be false. In rev-vdW-DF2 NiCl2's dose is over 10,000 times its vapour pressure at 50 to 275 °C, so it would probably just condense there. The model doesn't let it, so any growth there may be false. Growth counts as self-limited at 300 °C in rev-vdW-DF2, though it's unlimited at a lower temperature. Only thresholds tell the two apart, so it may still rise in step with the dose. In rev-vdW-DF2 at 300 to 400 °C a dose converts or removes nearly all of the main solid in the one layer within reach, so with a deeper reach it might go on. Near or below the simulated amounts of C*, DFT's layers rebuild the face or react, so their saturation is unsure, and a real face may go on reacting.", "rev-vdW-DF2": 0.0, "r²SCAN+rVV10": 0.0, "optB88-vdW": 0.0, "RPBE": 0.0}, {"member": "NiCp(NO)", "note": "Any metal from the precursor by itself grows at this compound face's rates, though it would soon cover the face, so such growth may be false. The precursor's carbon has no sink in the model's main runs, so any that stays shuts the face, and limits the growth by assumption. A lack of deposition by the precursor alone, or a window's upper end, is therefore no sign that it's stable. In the other limit, if its carbon can also become graphite with no barrier, which may be too easy, the precursor alone still stops up to 650 °C in rev-vdW-DF2. Other residues, or fragments that don't reach bare C, can still shut the face, so that is no sign of stability either.", "rev-vdW-DF2": 0.0, "r²SCAN+rVV10": 0.0, "optB88-vdW": 0.0, "RPBE": 0.0}, {"member": "NiCp2", "note": "The precursor's carbon has no sink in the model's main runs, so any that stays shuts the face, and limits the growth by assumption. A lack of deposition by the precursor alone, or a window's upper end, is therefore no sign that it's stable. In the other limit, if its carbon can also become graphite with no barrier, which may be too easy, the precursor alone first goes on depositing at 450 °C in rev-vdW-DF2. Only bare C atoms and chains become graphite, so any other fragments can jam the face, and delay that by over 100 K. In rev-vdW-DF2 at 125 to 150 °C a dose converts or removes nearly all of the main solid in the one layer within reach, so with a deeper reach it might go on.", "rev-vdW-DF2": 0.0, "r²SCAN+rVV10": 0.0, "optB88-vdW": 0.0, "RPBE": 0.0}], "agreement": {"margin": 25.0, "all methods but RPBE": {"on_each_member's_sign": {"agree": 0, "disagree": 0, "too_close_to_tell": 14}, "on_each_pair's_order": {"agree": 0, "disagree": 0, "too_close_to_tell": 91}}, "all methods": {"on_each_member's_sign": {"agree": 0, "disagree": 0, "too_close_to_tell": 14}, "on_each_pair's_order": {"agree": 0, "disagree": 0, "too_close_to_tell": 91}}, "r²SCAN+rVV10 against rev-vdW-DF2": {"on_each_member's_sign": {"agree": 0, "disagree": 0, "too_close_to_tell": 14}, "on_each_pair's_order": {"agree": 0, "disagree": 0, "too_close_to_tell": 91}, "mean_difference": 0.0, "mean_absolute_difference_as_percent_of_the_mean_size": null, "mean_absolute_difference_in_changes_between_members_as_percent_of_their_mean_size": null}, "optB88-vdW against rev-vdW-DF2": {"on_each_member's_sign": {"agree": 0, "disagree": 0, "too_close_to_tell": 14}, "on_each_pair's_order": {"agree": 0, "disagree": 0, "too_close_to_tell": 91}, "mean_difference": 0.0, "mean_absolute_difference_as_percent_of_the_mean_size": null, "mean_absolute_difference_in_changes_between_members_as_percent_of_their_mean_size": null}, "RPBE against rev-vdW-DF2": {"on_each_member's_sign": {"agree": 0, "disagree": 0, "too_close_to_tell": 14}, "on_each_pair's_order": {"agree": 0, "disagree": 0, "too_close_to_tell": 91}, "mean_difference": 0.0, "mean_absolute_difference_as_percent_of_the_mean_size": null, "mean_absolute_difference_in_changes_between_members_as_percent_of_their_mean_size": null}}}]}